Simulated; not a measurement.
{"material": "Immm Nb₃B₄(001) on Pnma YF₃(010)", "family": "metals on semiconductors and insulators", "design": {"substrate": "YF3", "film": "Nb3B4", "fit": 1}, "method": "One abrupt interface between two stoichiometric slabs in vacuum, at 0 K, with the film strained to the substrate. Indices are on the axes of each space group's standard setting. Each crystal was relaxed beforehand in r²SCAN+rVV10 in VASP. The learned potential PET-MAD ranked its faces and endings, and with D3 chose the arrangement, and but for magnetic metals and some other magnets set the film's thinning and inner displacements and each slab's far face, which DFT holds as they are. r²SCAN+rVV10 in our DFT code (PAW, 480 eV, dipole correction) relaxed up to 6 Å on each side of the interface, and the same atoms of each slab alone, for up to three pairs of endings. The values are those of the pair with the highest work of separation less the cost of its two cuts, which is the potential's less what the bare slabs gain in DFT. Band edges are those of the unstrained bulk crystals in HSE06, plus any spin–orbit shift from r²SCAN in VASP, lined up by the atoms' potentials in each slab's middle, and followed to the interface along any field there.", "check_against_measurements": {"summary": "The barriers were compared with published measurements on 249 pairs, whatever face was measured and with a pair's two barriers related by its measured gap, and were 0.45 eV off for electrons and 0.53 for holes (root mean square), with the largest misses on wide gaps. Their differences between two substrates under one metal beat predicting none, though for electrons only narrowly without the gaps of over 5 eV, but those between two metals on one substrate didn't: they were 0.44 eV off against 0.38, though 70% of those measured at 0.2 eV or more had the right sign. The works were compared with those of 62 pairs, mostly from liquid drops on ceramics or glass and then raised by 28% (the median by which the solid metals' calculated surface energies exceed their liquids' measured surface tensions), and were 0.76 J/m² too high on average, most of all on nitrides, SiC and diamond, and their differences were worse than predicting none (1.04 against 0.54 J/m²). The dipole is unchecked. Where two metals' barriers were calculated to differ by 0.65 eV or more, the measured difference was typically a third of that, so a ranking of metals is the calculation's, and may not hold in real contacts. The 25 electron barriers that were calculated at 0.6 eV or less, with 1.5 eV or more for holes, were 0.5 eV too low on average. About a fifth of the library was added after this comparison: most of its magnets, ordered alloys and semimetals, every crystal of over 24 atoms, and those with Pr, Nd or a noble gas. Eleven electron barriers with those metals, seven of them Cr's, were then 0.77 eV off, or 0.43 without Cr on BN, which was 2.2 eV too low. Three more were stopped unfinished.", "properties": {"electron barrier": {"bar": "missed, with an error in a change of substrate of 0.63 eV, against a bar of 0.40 and 1.31 for predicting no change", "least_change_taken_as_resolved": "0.65 eV"}, "hole barrier": {"bar": "missed, with an error in a change of substrate of 0.80 eV, against a bar of 0.40 and 1.71 for predicting no change", "least_change_taken_as_resolved": "0.8 eV"}}, "failed": {"a barrier's change between two metals on one substrate": "an error of 0.44 eV, against a bar of 0.40 and 0.38 for predicting no change", "work of separation": "an error in a change of 1.04 J/m², against a bar of 0.45 and 0.54 for predicting no change"}}, "known_limit": "Against measurements of liquid metals on crystals with a gap, this method's works of separation did worse than predicting no change. They are those of ideal, clean faces, and can be many times the measured ones, above all on diamond, SiC and nitrides.", "warnings": ["Nothing tests how far the two crystals would react in time, or whether this interface could be grown. Other faces, endings or oxygen contents can give very different values."], "substrate": {"formula": "YF3", "space_group": "Pnma", "lattice_lengths_A": [6.37, 6.835, 4.34], "face": "(010)", "cells_in_the_ending": 1, "outer_planes_before_relaxing": "F₂, Y₂F₂ at 1.3 Å, F₂ at 2.6 Å", "on_the_relaxed_bare_face": "each element's outermost atom lies at a depth of 0.0 Å for F and 1.3 Å for Y", "hse06_gap_eV": 10.31, "r2scan_rvv10_gap_without_spin_orbit_coupling_eV": 8.72, "spin_orbit_coupling_included": true, "bare_ionisation_energy_eV": 10.79, "bare_electron_affinity_eV": 0.48}, "film": {"formula": "Nb3B4", "space_group": "Immm", "lattice_lengths_A": [3.141, 3.298, 14.069], "face": "(001)", "cells_in_the_ending": 1, "outer_planes_before_relaxing": "Nb, B at 0.7 Å, B at 1.7 Å, Nb at 2.6 Å", "on_the_relaxed_bare_face": "each element's outermost atom lies at a depth of 0.0 Å for Nb and 0.7 Å for B", "note": "The lattice lengths are the unstrained crystal's, and the bare levels the strained film's.", "bare_work_function_eV": 4.05}, "fit": "8 cells of Nb₃B₄(001) on 3 of YF₃(010), with [100] along [100], in 82.9 Å² and 256 atoms; the film is strained by +1.4% and −1.3% in the plane and +0.2% along its normal", "values": {"electron_barrier_eV": 2.77, "hole_barrier_eV": 7.54, "work_of_separation_J_per_m2": 1.08, "shortest_distance_across_A": 2.17, "interface_dipole_eV": 0.79}, "standard_errors": {}, "definitions": {"electron_barrier_eV": "The substrate's conduction edge less the Fermi level.", "hole_barrier_eV": "The Fermi level less the substrate's valence edge.", "work_of_separation_J_per_m2": "The energy to part the interface into two relaxed slabs, with the film still strained.", "shortest_distance_across_A": "The shortest distance between an atom of the substrate and one of the film.", "interface_dipole_eV": "How far joining raises the film's levels against the substrate's, from where a common vacuum level puts them."}, "search": ["the learned potential PET-MAD, with D3's dispersion, relaxed 32 placings, and has a work of separation of 1.09 J/m² for this one", "YF₃ ends, before relaxing and in one cell of its face, in F₂, Y₂F₂ at 1.3 Å, F₂ at 2.6 Å", "Nb₃B₄ ends, before relaxing and in one cell of its face, in Nb, B at 0.7 Å, B at 1.7 Å, Nb at 2.6 Å"], "other_endings": [], "bonding": "shortest distance across 2.17 Å (Nb–F, the film's atom first); contacts within 1.17 times their covalent radii and 0.7 Å of both atoms' shortest: Nb–F 9.6 per nm² at 2.17–2.48 Å", "structure": {"cell_A": [[0.0, 6.37, 0.0], [-13.019, 0.0, 0.0], [0.0, 0.0, 48.0]], "symbols": "F F Y Y F F F F F F Y Y F F F F F F Y Y F F F F F F Y Y F F F F F F Y Y F F F F F F Y Y F F F F F F Y Y F F F F F F Y Y F F F F F F Y Y F F F F F F Y Y F F F F F F Y Y F F F F F F Y Y F F F F F F Y Y F F F F F F Y Y F F F F F F Y Y F F F F F F Y Y F F F F F F Y Y F F F F F F Y Y F F F F Nb B B Nb B B Nb Nb B B Nb B B Nb Nb B B Nb B B Nb Nb B B Nb B B Nb Nb B B Nb B B Nb Nb B B Nb B B Nb Nb B B Nb B B Nb Nb B B Nb B B Nb Nb B B Nb B B Nb Nb B B Nb B B Nb Nb B B Nb B B Nb Nb B B Nb B B Nb Nb B B Nb B B Nb Nb B B Nb B B Nb Nb B B Nb B B Nb Nb B B Nb B B Nb", "substrate_atoms": 144, "positions_from_the_learned_potential_A": [[-5.91, 4.19, 7.13], [-4.94, 1.01, 7.13], [-4.68, 5.56, 8.4], [-6.17, 2.38, 8.4], [-8.23, 3.32, 8.36], [-6.95, 0.13, 8.36], [-4.89, 1.05, 9.72], [-5.96, 4.24, 9.72], [-8.16, 5.33, 10.55], [-7.03, 2.14, 10.55], [-8.41, 0.84, 11.84], [-6.79, 4.02, 11.84], [-4.71, 3.05, 11.85], [-6.14, 6.23, 11.85], [-7.02, 2.13, 13.13], [-8.17, 5.31, 13.13], [-6.0, 4.24, 13.99], [-4.85, 1.06, 13.99], [-4.61, 5.54, 15.27], [-6.24, 2.35, 15.27], [-8.31, 3.32, 15.27], [-6.88, 0.13, 15.27], [-4.85, 1.06, 16.55], [-6.0, 4.24, 16.55], [-8.17, 5.31, 17.41], [-7.02, 2.13, 17.41], [-8.41, 0.83, 18.69], [-6.78, 4.02, 18.69], [-4.71, 3.05, 18.69], [-6.14, 6.24, 18.69], [-7.02, 2.13, 19.97], [-8.17, 5.31, 19.97], [-6.0, 4.24, 20.83], [-4.85, 1.06, 20.83], [-4.59, 5.52, 22.06], [-6.24, 2.34, 22.06], [-8.32, 3.32, 22.13], [-6.87, 0.13, 22.13], [-4.81, 1.05, 23.38], [-5.97, 4.25, 23.39], [-8.17, 5.34, 24.22], [-7.02, 2.15, 24.22], [-8.43, 0.88, 25.47], [-6.76, 4.06, 25.45], [-4.76, 2.97, 25.63], [-6.17, 6.32, 25.47], [-7.08, 2.2, 26.7], [-8.1, 5.37, 26.7], [-1.57, 4.19, 7.13], [-0.6, 1.01, 7.13], [-0.34, 5.56, 8.4], [-1.83, 2.38, 8.4], [-3.89, 3.32, 8.36], [-2.61, 0.13, 8.36], [-0.55, 1.05, 9.72], [-1.62, 4.24, 9.72], [-3.82, 5.33, 10.55], [-2.69, 2.14, 10.55], [-4.07, 0.84, 11.84], [-2.45, 4.02, 11.84], [-0.37, 3.05, 11.85], [-1.8, 6.23, 11.85], [-2.68, 2.13, 13.13], [-3.83, 5.31, 13.13], [-1.66, 4.24, 13.99], [-0.51, 1.06, 13.99], [-0.27, 5.54, 15.27], [-1.9, 2.35, 15.27], [-3.97, 3.32, 15.27], [-2.54, 0.13, 15.27], [-0.51, 1.06, 16.55], [-1.66, 4.24, 16.55], [-3.83, 5.31, 17.41], [-2.68, 2.13, 17.41], [-4.07, 0.83, 18.69], [-2.44, 4.02, 18.69], [-0.37, 3.05, 18.69], [-1.8, 6.24, 18.69], [-2.68, 2.13, 19.97], [-3.83, 5.31, 19.97], [-1.66, 4.24, 20.83], [-0.51, 1.06, 20.83], [-0.27, 5.52, 22.09], [-1.9, 2.33, 22.09], [-3.96, 3.31, 22.14], [-2.52, 0.12, 22.13], [-0.55, 1.01, 23.47], [-1.62, 4.19, 23.47], [-3.77, 5.29, 24.25], [-2.65, 2.11, 24.36], [-4.08, 0.8, 25.5], [-2.44, 4.0, 25.61], [-0.34, 3.02, 25.75], [-1.82, 6.2, 25.74], [-2.74, 2.18, 26.92], [-4.15, 5.18, 26.62], [-10.25, 4.19, 7.13], [-9.28, 1.01, 7.13], [-9.02, 5.56, 8.4], [-10.51, 2.38, 8.4], [-12.57, 3.32, 8.36], [-11.29, 0.13, 8.36], [-9.23, 1.05, 9.72], [-10.3, 4.24, 9.72], [-12.5, 5.33, 10.55], [-11.37, 2.14, 10.55], [-12.75, 0.84, 11.84], [-11.13, 4.02, 11.84], [-9.05, 3.05, 11.85], [-10.48, 6.23, 11.85], [-11.36, 2.13, 13.13], [-12.51, 5.31, 13.13], [-10.34, 4.24, 13.99], [-9.19, 1.06, 13.99], [-8.95, 5.54, 15.27], [-10.58, 2.35, 15.27], [-12.65, 3.32, 15.27], [-11.22, 0.13, 15.27], [-9.19, 1.06, 16.55], [-10.34, 4.24, 16.55], [-12.51, 5.31, 17.41], [-11.36, 2.13, 17.41], [-12.75, 0.83, 18.69], [-11.12, 4.02, 18.69], [-9.05, 3.05, 18.69], [-10.48, 6.24, 18.69], [-11.36, 2.13, 19.97], [-12.51, 5.31, 19.97], [-10.34, 4.24, 20.83], [-9.19, 1.06, 20.83], [-8.95, 5.52, 22.06], [-10.6, 2.34, 22.06], [-12.67, 3.3, 22.13], [-11.23, 0.12, 22.14], [-9.22, 1.06, 23.4], [-10.37, 4.24, 23.39], [-12.54, 5.3, 24.37], [-11.43, 2.11, 24.25], [-12.75, 0.82, 25.61], [-11.1, 3.98, 25.5], [-9.01, 3.14, 25.47], [-10.42, 6.15, 25.64], [-11.04, 1.99, 26.62], [-12.44, 5.37, 26.92], [-12.46, 3.84, 40.87], [-10.84, 5.43, 40.17], [-10.84, 3.84, 39.22], [-12.46, 5.43, 38.32], [-10.84, 0.66, 37.42], [-1.07, 5.43, 36.46], [-12.46, 0.66, 35.73], [-10.84, 5.43, 33.9], [-12.47, 3.84, 33.17], [-12.47, 5.43, 32.21], [-1.07, 3.84, 31.3], [-12.48, 5.44, 30.41], [-12.47, 0.69, 29.49], [-1.02, 5.45, 28.7], [-9.21, 3.84, 40.87], [-7.58, 5.43, 40.17], [-7.58, 3.84, 39.22], [-9.21, 5.43, 38.32], [-7.58, 0.66, 37.42], [-10.84, 5.43, 36.46], [-9.21, 0.66, 35.73], [-7.58, 5.43, 33.9], [-9.21, 3.84, 33.16], [-9.21, 5.43, 32.21], [-10.85, 3.84, 31.3], [-9.22, 5.43, 30.4], [-9.24, 0.65, 29.45], [-10.9, 5.39, 28.75], [-5.95, 3.84, 40.87], [-4.33, 5.43, 40.17], [-4.33, 3.84, 39.22], [-5.95, 5.43, 38.32], [-4.33, 0.66, 37.42], [-7.58, 5.43, 36.46], [-5.95, 0.66, 35.73], [-4.33, 5.43, 33.9], [-5.95, 3.84, 33.16], [-5.95, 5.43, 32.21], [-7.58, 3.84, 31.29], [-5.94, 5.43, 30.4], [-5.95, 0.65, 29.47], [-7.6, 5.43, 28.76], [-2.7, 3.84, 40.87], [-1.07, 5.43, 40.17], [-1.07, 3.84, 39.22], [-2.7, 5.43, 38.32], [-1.07, 0.66, 37.42], [-4.33, 5.43, 36.46], [-2.7, 0.66, 35.73], [-1.07, 5.43, 33.9], [-2.7, 3.84, 33.17], [-2.69, 5.44, 32.21], [-4.31, 3.85, 31.3], [-2.69, 5.44, 30.4], [-2.67, 0.63, 29.5], [-4.3, 5.47, 28.72], [-12.46, 0.66, 40.87], [-10.84, 2.25, 40.17], [-10.84, 0.66, 39.22], [-12.46, 2.25, 38.32], [-10.84, 3.84, 37.42], [-1.07, 2.25, 36.46], [-12.46, 3.84, 35.73], [-10.84, 2.25, 33.9], [-12.46, 0.66, 33.17], [-12.47, 2.25, 32.21], [-1.07, 0.66, 31.3], [-12.47, 2.25, 30.4], [-12.5, 3.81, 29.5], [-1.12, 2.25, 28.69], [-9.21, 0.66, 40.87], [-7.58, 2.25, 40.17], [-7.58, 0.66, 39.22], [-9.21, 2.25, 38.32], [-7.58, 3.84, 37.42], [-10.84, 2.25, 36.46], [-9.21, 3.84, 35.73], [-7.58, 2.25, 33.9], [-9.21, 0.66, 33.16], [-9.21, 2.25, 32.21], [-10.85, 0.66, 31.3], [-9.22, 2.25, 30.4], [-9.22, 3.84, 29.47], [-10.86, 2.28, 28.71], [-5.95, 0.66, 40.87], [-4.33, 2.25, 40.17], [-4.33, 0.66, 39.22], [-5.95, 2.25, 38.32], [-4.33, 3.84, 37.42], [-7.58, 2.25, 36.46], [-5.95, 3.84, 35.73], [-4.33, 2.25, 33.9], [-5.95, 0.66, 33.16], [-5.95, 2.25, 32.21], [-7.58, 0.66, 31.29], [-5.95, 2.25, 30.4], [-5.92, 3.84, 29.45], [-7.56, 2.24, 28.76], [-2.7, 0.66, 40.87], [-1.07, 2.25, 40.17], [-1.07, 0.66, 39.22], [-2.7, 2.25, 38.32], [-1.07, 3.84, 37.42], [-4.33, 2.25, 36.46], [-2.7, 3.84, 35.73], [-1.07, 2.25, 33.9], [-2.7, 0.66, 33.17], [-2.69, 2.25, 32.21], [-4.31, 0.65, 31.3], [-2.68, 2.25, 30.41], [-2.69, 3.87, 29.49], [-4.26, 2.2, 28.76]], "relaxed_positions_A": [[-5.91, 4.19, 7.13], [-4.94, 1.01, 7.13], [-4.68, 5.56, 8.4], [-6.17, 2.38, 8.4], [-8.23, 3.32, 8.36], [-6.95, 0.13, 8.36], [-4.89, 1.05, 9.72], [-5.96, 4.24, 9.72], [-8.16, 5.33, 10.55], [-7.03, 2.14, 10.55], [-8.41, 0.84, 11.84], [-6.79, 4.02, 11.84], [-4.71, 3.05, 11.85], [-6.14, 6.23, 11.85], [-7.02, 2.13, 13.13], [-8.17, 5.31, 13.13], [-6.0, 4.24, 13.99], [-4.85, 1.06, 13.99], [-4.61, 5.54, 15.27], [-6.24, 2.35, 15.27], [-8.31, 3.32, 15.27], [-6.88, 0.13, 15.27], [-4.85, 1.06, 16.55], [-6.0, 4.24, 16.55], [-8.17, 5.31, 17.41], [-7.02, 2.13, 17.41], [-8.41, 0.83, 18.69], [-6.78, 4.02, 18.69], [-4.71, 3.05, 18.69], [-6.14, 6.24, 18.69], [-7.02, 2.13, 19.97], [-8.17, 5.31, 19.97], [-6.0, 4.24, 20.83], [-4.85, 1.06, 20.83], [-4.6, 5.55, 22.1], [-6.23, 2.35, 22.1], [-8.31, 3.33, 22.1], [-6.88, 0.14, 22.1], [-4.83, 1.07, 23.38], [-5.97, 4.25, 23.38], [-8.15, 5.33, 24.2], [-7.04, 2.15, 24.2], [-8.43, 0.86, 25.47], [-6.76, 4.05, 25.47], [-4.76, 2.98, 25.54], [-6.15, 6.29, 25.46], [-7.09, 2.17, 26.7], [-8.09, 5.36, 26.7], [-1.57, 4.19, 7.13], [-0.6, 1.01, 7.13], [-0.34, 5.56, 8.4], [-1.83, 2.38, 8.4], [-3.89, 3.32, 8.36], [-2.61, 0.13, 8.36], [-0.55, 1.05, 9.72], [-1.62, 4.24, 9.72], [-3.82, 5.33, 10.55], [-2.69, 2.14, 10.55], [-4.07, 0.84, 11.84], [-2.45, 4.02, 11.84], [-0.37, 3.05, 11.85], [-1.8, 6.23, 11.85], [-2.68, 2.13, 13.13], [-3.83, 5.31, 13.13], [-1.66, 4.24, 13.99], [-0.51, 1.06, 13.99], [-0.27, 5.54, 15.27], [-1.9, 2.35, 15.27], [-3.97, 3.32, 15.27], [-2.54, 0.13, 15.27], [-0.51, 1.06, 16.55], [-1.66, 4.24, 16.55], [-3.83, 5.31, 17.41], [-2.68, 2.13, 17.41], [-4.07, 0.83, 18.69], [-2.44, 4.02, 18.69], [-0.37, 3.05, 18.69], [-1.8, 6.24, 18.69], [-2.68, 2.13, 19.97], [-3.83, 5.31, 19.97], [-1.66, 4.24, 20.83], [-0.51, 1.06, 20.83], [-0.27, 5.53, 22.12], [-1.9, 2.35, 22.12], [-3.95, 3.32, 22.11], [-2.53, 0.13, 22.1], [-0.54, 1.03, 23.42], [-1.63, 4.22, 23.42], [-3.78, 5.31, 24.21], [-2.65, 2.12, 24.32], [-4.06, 0.81, 25.56], [-2.45, 4.01, 25.57], [-0.34, 3.04, 25.65], [-1.82, 6.22, 25.65], [-2.77, 2.23, 26.92], [-4.09, 5.17, 26.63], [-10.25, 4.19, 7.13], [-9.28, 1.01, 7.13], [-9.02, 5.56, 8.4], [-10.51, 2.38, 8.4], [-12.57, 3.32, 8.36], [-11.29, 0.13, 8.36], [-9.23, 1.05, 9.72], [-10.3, 4.24, 9.72], [-12.5, 5.33, 10.55], [-11.37, 2.14, 10.55], [-12.75, 0.84, 11.84], [-11.13, 4.02, 11.84], [-9.05, 3.05, 11.85], [-10.48, 6.23, 11.85], [-11.36, 2.13, 13.13], [-12.51, 5.31, 13.13], [-10.34, 4.24, 13.99], [-9.19, 1.06, 13.99], [-8.95, 5.54, 15.27], [-10.58, 2.35, 15.27], [-12.65, 3.32, 15.27], [-11.22, 0.13, 15.27], [-9.19, 1.06, 16.55], [-10.34, 4.24, 16.55], [-12.51, 5.31, 17.41], [-11.36, 2.13, 17.41], [-12.75, 0.83, 18.69], [-11.12, 4.02, 18.69], [-9.05, 3.05, 18.69], [-10.48, 6.24, 18.69], [-11.36, 2.13, 19.97], [-12.51, 5.31, 19.97], [-10.34, 4.24, 20.83], [-9.19, 1.06, 20.83], [-8.96, 5.53, 22.1], [-10.58, 2.36, 22.1], [-12.66, 3.32, 22.1], [-11.24, 0.14, 22.11], [-9.21, 1.06, 23.38], [-10.36, 4.25, 23.38], [-12.54, 5.3, 24.32], [-11.4, 2.13, 24.21], [-12.73, 0.83, 25.57], [-11.13, 3.99, 25.56], [-9.03, 3.11, 25.46], [-10.43, 6.16, 25.54], [-11.09, 1.99, 26.63], [-12.42, 5.41, 26.92], [-12.47, 3.83, 40.95], [-10.84, 5.42, 40.24], [-10.84, 3.83, 39.29], [-12.47, 5.42, 38.39], [-10.84, 0.64, 37.5], [-1.08, 5.42, 36.54], [-12.47, 0.64, 35.81], [-10.84, 5.42, 33.98], [-12.47, 3.83, 33.23], [-12.47, 5.42, 32.27], [-1.07, 3.83, 31.36], [-12.47, 5.42, 30.45], [-12.47, 0.68, 29.52], [-1.02, 5.44, 28.79], [-9.21, 3.83, 40.95], [-7.59, 5.42, 40.24], [-7.59, 3.83, 39.29], [-9.21, 5.42, 38.39], [-7.59, 0.64, 37.5], [-10.84, 5.42, 36.54], [-9.21, 0.64, 35.81], [-7.58, 5.42, 33.98], [-9.21, 3.83, 33.23], [-9.21, 5.42, 32.27], [-10.84, 3.84, 31.36], [-9.21, 5.42, 30.44], [-9.24, 0.63, 29.5], [-10.89, 5.41, 28.81], [-5.96, 3.83, 40.95], [-4.33, 5.42, 40.24], [-4.33, 3.83, 39.29], [-5.96, 5.42, 38.39], [-4.33, 0.64, 37.5], [-7.59, 5.42, 36.54], [-5.96, 0.64, 35.81], [-4.33, 5.42, 33.98], [-5.96, 3.83, 33.23], [-5.95, 5.42, 32.28], [-7.58, 3.82, 31.36], [-5.95, 5.41, 30.44], [-5.96, 0.63, 29.54], [-7.6, 5.41, 28.82], [-2.7, 3.83, 40.95], [-1.08, 5.42, 40.24], [-1.08, 3.83, 39.29], [-2.7, 5.42, 38.39], [-1.08, 0.64, 37.5], [-4.33, 5.42, 36.54], [-2.7, 0.64, 35.81], [-1.08, 5.42, 33.98], [-2.7, 3.83, 33.23], [-2.7, 5.42, 32.27], [-4.33, 3.83, 31.36], [-2.71, 5.42, 30.44], [-2.69, 0.63, 29.53], [-4.32, 5.44, 28.79], [-12.47, 0.64, 40.95], [-10.84, 2.23, 40.24], [-10.84, 0.64, 39.29], [-12.47, 2.23, 38.39], [-10.84, 3.83, 37.5], [-1.08, 2.23, 36.54], [-12.47, 3.83, 35.81], [-10.84, 2.23, 33.98], [-12.47, 0.64, 33.23], [-12.47, 2.24, 32.27], [-1.08, 0.64, 31.36], [-12.46, 2.24, 30.44], [-12.48, 3.81, 29.53], [-1.13, 2.25, 28.79], [-9.21, 0.64, 40.95], [-7.59, 2.23, 40.24], [-7.59, 0.64, 39.29], [-9.21, 2.23, 38.39], [-7.59, 3.83, 37.5], [-10.84, 2.23, 36.54], [-9.21, 3.83, 35.81], [-7.58, 2.23, 33.98], [-9.21, 0.64, 33.23], [-9.22, 2.23, 32.28], [-10.84, 0.64, 31.36], [-9.22, 2.23, 30.44], [-9.21, 3.82, 29.54], [-10.85, 2.25, 28.79], [-5.96, 0.64, 40.95], [-4.33, 2.23, 40.24], [-4.33, 0.64, 39.29], [-5.96, 2.23, 38.39], [-4.33, 3.83, 37.5], [-7.59, 2.23, 36.54], [-5.96, 3.83, 35.81], [-4.33, 2.23, 33.98], [-5.96, 0.64, 33.23], [-5.96, 2.23, 32.27], [-7.59, 0.64, 31.36], [-5.96, 2.23, 30.44], [-5.93, 3.82, 29.5], [-7.57, 2.22, 28.82], [-2.7, 0.64, 40.95], [-1.08, 2.23, 40.24], [-1.08, 0.64, 39.29], [-2.7, 2.23, 38.39], [-1.08, 3.83, 37.5], [-4.33, 2.23, 36.54], [-2.7, 3.83, 35.81], [-1.08, 2.23, 33.98], [-2.7, 0.64, 33.23], [-2.7, 2.24, 32.27], [-4.33, 0.65, 31.36], [-2.7, 2.24, 30.45], [-2.7, 3.87, 29.52], [-4.28, 2.22, 28.81]], "largest_force_eV_per_A": 0.019}, "run_times": ["structure search with the learned potential PET-MAD and D3 (256 atoms): 523 s on 16 vCPUs (AMD EPYC).", "r²SCAN+rVV10 potentials and edges of a bulk crystal in our DFT code (16 atoms): 5 s on 16 vCPUs (AMD EPYC).", "HSE06 band edges of a bulk crystal in our DFT code (16 atoms): 9 s on 16 vCPUs (Intel Xeon).", "r²SCAN+rVV10 relaxation of a slab in our DFT code, 3 runs (112 to 256 atoms): 128 to 2,868 s each on 16 vCPUs (AMD EPYC, Intel Xeon).", "r²SCAN+rVV10 single point of a slab in our DFT code (256 atoms): 608 s on 60 vCPUs (AMD EPYC).", "r²SCAN+rVV10 single point of a slab in our DFT code, 2 runs (112 to 144 atoms): 165 to 485 s each on 16 vCPUs (AMD EPYC, Intel Xeon)."]}